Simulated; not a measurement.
{"reaction": "WBr5 + N2H4 → W(NH2NH)Br4 + HBr", "what": "Protolysis in the gas: the NH2NH of N2H4 takes the place of Br on W, and that leaves with its H.", "about": "One reaction of two uncharged molecules in the gas. The first is a precursor for atomic layer or chemical vapour deposition, a fragment of one or the product of its earlier exchanges, and the other a co-reactant, etchant, by-product or radical that it may meet. Such reactions run where doses overlap, and are only analogues of those on a surface. The reaction was listed by rule, so the same pair may react faster in another way, and its molecules may never have been made. Each is taken as a monomer, though some, such as BH3 and many of Al's, dimerise. Formulas show which atoms are joined, and no multiple bonds.", "method": {"program": "PySCF 2.15.1, in Gaussian basis sets with density fitting. Elements beyond Kr have scalar-relativistic core potentials, and lighter ones no relativity.", "search": "The learned potential OrbMol-v2 searched each molecule's shapes, conformers and spins. It sought the path from random guesses with the bonds half made, and by drawing the free molecules together, and followed each saddle down on both sides. Isomers of one complex are taken to interconvert freely.", "structures": "The lowest few forms of each molecule and the lowest path's saddles were relaxed in ωB97X-D3(BJ), in def2-TZVP with def2-SVP on C and H. So were that path's intermediates, and the reactants' complex and the deepest one where the potential binds them by over 34 kJ/mol, in one whole spin. That functional also gave the harmonic vibrations (by finite differences), the dipoles, the Mayer bond orders and the Hirshfeld charges, whose free atoms are spherical, spin-restricted Hartree–Fock ones.", "energies": "Single points on those structures in def2-TZVPD, with no counterpoise correction. ωB97M-V is the main method, and each molecule has the spin that is lowest in it. Open shells are unrestricted, and so is a singlet saddle, pair's complex or molecule with a partly filled d shell, where ωB97X-D3(BJ) finds that lower. Those states were tested for stability only in that functional, from which the others start. The d⁰ molecules of Cr, Ru and Os were tested too, unless a doubt says otherwise, but are taken as open shells only where all four functionals prefer that by 8 kJ/mol or more, since exact exchange favours it. Other singlet molecules are restricted and untested. r²SCAN has no exact exchange, and usually puts barriers too low. Spin–orbit coupling is left out, but for the levels of free O, OH and halogen atoms, which are from separate first-order PBE0 runs in our DFT code.", "thermal_terms": "Ideal gases at 1 bar, of rigid rotors with unscaled harmonic vibrations, each in one conformer. The entropy of modes under about 100 cm⁻¹ is damped by Grimme's formula. All the methods share these terms.", "rates": "Transition-state theory from the free reactants over each saddle, with Eckart's tunnelling. That is in series with their meeting, as hard spheres 5 Å across, and with the products' parting, by detailed balance with such a meeting (or for a single product, with its falling apart at kT/h). They're forward rates, in the limit of high pressure, with any complex in a steady state. An error of 10 kJ/mol changes one eightfold at 300 °C. The shared entropies' error can be tenfold too, and isn't in the spread."}, "known_errors": ["Against measurements on small molecules, ωB97M-V missed three of our five marks. Its reaction enthalpies are off by 7 kJ/mol on average (8%) in 27 cases with no transition metal, which passed, and by 20 (24%) in 14 with one, which missed. Its 16 rates of abstraction are off threefold on average, which passed. Its 12 other rates are off twentyfold, and their changes between like cases by 106%, which missed. The worst are its only two of transition metals: Ti(NMe2)4 with NH3 is ten million times too slow, for no known reason, and Fe(CO)4 with H2, which changes spin, 20,000 times too fast. Its 20 activation energies are off by 7 kJ/mol (42%), which missed. In that order CCSD(T), which lacks that Ti case, is off by 6%, 16%, elevenfold, eightfold and 21%. Four more cases have no calculated rate. Nearly all the rates are of silanes and germanes, and none is of Mo, W, Ru, Rh or Ir, nor of an exchange between centres, a silylation, an addition to an oxo or a transfer of O.", "In 47 random cases with a rate, most of them small, a separate search from other random starts gave one over ten times higher in 1 (2%), by 300,000 times, and over ten times lower in 2.", "DFT refines only the potential's lowest saddle for a stage, unless that fails. "], "molecules": {"WBr5": {"spin": "doublet", "reacting_bonds": ["W–Br 2.39 Å, order 1.20"], "charges_e": ["W +0.39"], "dipole_D": 1.19, "symmetry_number": 2}, "N2H4": {"spin": "singlet", "reacting_bonds": ["H–N 1.02 Å, order 0.99"], "dipole_D": 2.04, "symmetry_number": 2}, "W(NH2NH)Br4": {"spin": "doublet", "reacting_bonds": ["W–N 1.96 Å, order 1.02; summed over that group's 2 donor atoms, 1.63"], "charges_e": ["W +0.43"], "dipole_D": 5.01, "symmetry_number": 1}, "HBr": {"spin": "singlet", "reacting_bonds": ["H–Br 1.42 Å, order 0.99"], "dipole_D": 0.95, "symmetry_number": 1}}, "reaction_enthalpy_at_298_K_kJ_mol": {"ωB97M-V": -56.6, "PW6B95-D3(BJ)": -42.5, "PBE0-D3(BJ)": -45.2, "r²SCAN-D4": -47.2, "range": "14.1 kJ/mol, 29% of their mean size", "signs": "agree"}, "of_which_zero_point_kJ_mol": -10.7, "reaction_entropy_at_298_K_J_mol_K": -18.8, "ωB97M-V_reaction_free_energy_at_1_bar_kJ_mol": {"100 °C": -49.7, "200 °C": -48.1, "300 °C": -46.8, "400 °C": -45.6}, "paths": [{"whole_spin": "doublet", "tries": 296, "path": "The lowest found. A lower one may exist.", "stages": [{"saddle_between": "the reactants' complex and the products' complex, by descents in DFT", "imaginary_mode_cm-1": "1077i", "enthalpy_over_the_free_reactants_at_298_K_kJ_mol": {"ωB97M-V": -27.2, "PW6B95-D3(BJ)": -20.7, "PBE0-D3(BJ)": -29.3, "r²SCAN-D4": -33.1, "range": "12.4 kJ/mol, 45% of their mean size", "signs": "agree"}, "of_which_zero_point_kJ_mol": -7.9, "entropy_at_298_K_J_mol_K": -183.2, "parting": ["W–Br 2.78 Å, order 0.52", "H–N 1.38 Å, order 0.27"], "forming": ["W–N 2.10 Å, order 0.77; summed over that group's 2 donor atoms, 1.35", "H–Br 1.62 Å, order 0.62"], "charge_on_the_first_reactants_atoms_e": -0.34, "spin_on_them": 0.99, "structure_Å": "W 0.00 0.00 0.00; Br 0.73 -1.67 1.67; Br -0.88 2.01 -1.16; Br 1.35 1.67 1.76; Br 2.09 0.03 -1.25; Br -0.86 -1.59 -1.63; N -1.90 -0.36 0.99; H -1.95 -1.16 1.61; H -2.77 -0.13 0.51; N -1.22 0.73 1.54; H -0.07 1.06 2.23; H -1.68 1.60 1.27"}], "lowest_complexes_found": [{"what": "the reactants' complex", "enthalpy_over_the_free_reactants_at_298_K_kJ_mol": {"ωB97M-V": -125.4, "PW6B95-D3(BJ)": -120.4, "PBE0-D3(BJ)": -124.1, "r²SCAN-D4": -121.8, "range": "5.0 kJ/mol, 4% of their mean size", "signs": "agree"}, "entropy_at_298_K_J_mol_K": -169.7, "parting": ["W–Br 2.46 Å, order 1.06", "H–N 1.02 Å, order 0.98"], "forming": ["W–N 2.31 Å, order 0.53; summed over that group's 2 donor atoms, 0.57", "H–Br 2.62 Å, order 0.03"], "charge_on_the_first_reactants_atoms_e": -0.22, "spin_on_them": 1.0}]}], "rates": {"°C": [100, 200, 300, 400], "log10_rate_constant_cm3_per_molecule_and_s": {"ωB97M-V": [-12.2, -12.8, -13.2, -13.4], "PW6B95-D3(BJ)": [-13.1, -13.5, -13.8, -13.9], "PBE0-D3(BJ)": [-11.9, -12.6, -13.0, -13.2], "r²SCAN-D4": [-11.4, -12.2, -12.6, -12.9], "range": [1.7, 1.3, 1.2, 1.0]}, "ωB97M-V_log10_chance_per_collision": [-2.8, -3.5, -3.9, -4.1], "ωB97M-V_limited_at_300_°C_by": "a saddle", "ωB97M-V_tunnelling_factor_at_the_highest_saddle": [1.0, 1.0, 1.0, 1.0]}, "doubts": ["An open 5d shell has strong spin–orbit coupling, which is left out, and can move these energies by tens of kJ/mol.", "Some of these results are doubtful; see the notes after them."], "notes_on_the_results": {"doubts": ["Its highest saddle lies below the free reactants in electronic energy, where transition-state theory overstates the rate. No barrier was sought on the way into the complex before it."]}, "run_times": ["search over shapes, conformers and spins, with the learned potential OrbMol-v2, 4 runs (2 to 10 atoms): 14 to 47 s each on 4 vCPUs (AMD EPYC).", "ωB97X-D3(BJ) relaxations and vibrations, and single points in four functionals, in PySCF, 2 runs (6 to 10 atoms): 4,121 to 6,955 s each on 16 vCPUs (AMD EPYC).", "ωB97X-D3(BJ) relaxations and vibrations, and single points in four functionals, in PySCF, 2 runs (2 to 6 atoms): 10 to 35 s each on 4 vCPUs (AMD EPYC).", "search for a reaction's path, with the learned potential OrbMol-v2, 2 runs (12 atoms): 386 to 654 s each on 16 vCPUs (AMD EPYC).", "ωB97X-D3(BJ) saddle search and vibrations, and single points in four functionals, in PySCF (12 atoms): 14,680 s on 16 vCPUs (AMD EPYC).", "ωB97X-D3(BJ) relaxation of a complex, its vibrations, and single points in four functionals, in PySCF (12 atoms): 5,102 s on 16 vCPUs (AMD EPYC)."]}